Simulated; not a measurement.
{"property": "wetting of a surface by a metal: the energies of its first pseudomorphic layers", "metal": "Rh", "substrate": "Al(111)", "series": ["Whole layers on Al(111), by the metal", "Whole layers of Rh, by the substrate"], "slab": "The slab was cut from the bulk crystal, and its lowest 2 atoms are held. Its cell has 8 atoms.", "method": "Plane-wave PAW DFT, with a dipole correction, a 17×17 k-mesh and 0.15 eV of Gaussian smearing, from which the energies are extrapolated to none. r²SCAN+rVV10 (cutoff 450 eV) chose the structures. PBEsol (420 eV), rev-vdW-DF2 (420 eV) and RPBE (420 eV) relaxed those again wherever they give a value, with no wider search. Each of these has its own lattice constant. In the DFT code each final energy had a search for lower electronic states with collinear spins, which doesn't try every magnetic order. There is no spin–orbit, zero-point or thermal term, and no vibrations were calculated. The free atom is in each method's lowest state, which needn't be the real atom's.", "search": "Each layer has one atom in the face's smallest cell. It was relaxed from each deep hollow of the best stack so far. Each method then relaxed the best again from a shifted start with no symmetry, while the other places may be saddles. The buried layer began as the first, with its atom and the substrate's top one swapped. The face's smallest cell allows nothing with a longer period, such as a slightly denser or looser layer, a dislocation, a ripple, or an alloy or antiferromagnetic order within a layer, any of which could lie lower. The clean face is unreconstructed too, which favours wetting where the real one reconstructs.", "definitions": "A layer's energy is the best stack's with it less the best without it, for each atom, over the unstrained bulk metal. If the first is negative, a whole layer is lower than large islands on this bare surface, so the metal wets it in equilibrium. If it's positive, this pseudomorphic layer alone doesn't wet.", "known_errors": "This method missed our own mark against measurements. In r²SCAN+rVV10 the first layer's sign gave the observed growth in 29 of 35 pairs, and wrongly said 'wets' in 1 and 'does not wet' in 5, while guessing that metals alone are wetted gets 29. Most of the latter misses are cobalt's. Real growth needn't be in equilibrium, and no nitride or carbide was among those pairs. On twelve of their own faces, metals' layers, which should be zero, were within 0.04 eV of it (about 1% of their cohesive energies). The smallest cell can hold a layer that isn't stable. Growing a stack layer by layer can miss a lower one. ", "layers'_energies_over_the_bulk_metal_eV": {"layer 1": {"r²SCAN+rVV10": -0.48, "PBEsol": -0.42, "rev-vdW-DF2": -0.43, "RPBE": -0.6}, "layer 2": {"r²SCAN+rVV10": 0.53, "PBEsol": 0.64, "rev-vdW-DF2": 0.61, "RPBE": 0.54}, "layer 3": {"r²SCAN+rVV10": 0.03, "PBEsol": 0.07, "rev-vdW-DF2": 0.06, "RPBE": 0.05}}, "agreement_on_the_sign": {"layer 1": "all 4 methods agree", "layer 2": "all 4 methods agree", "layer 3": "too close to tell, as a value is within 0.04 eV of zero"}, "first_layer's_change_of_the_surface_energy_J_per_m2": {"r²SCAN+rVV10": -1.12, "PBEsol": -0.98, "rev-vdW-DF2": -0.98, "RPBE": -1.34}, "first_layer's_binding_against_free_atoms_eV": {"r²SCAN+rVV10": 6.27, "PBEsol": 7.1, "rev-vdW-DF2": 6.55, "RPBE": 5.59}, "first_layer_buried_under_the_substrate's_top_layer_over_lying_on_it_eV": {"r²SCAN+rVV10": -0.97, "PBEsol": -0.99, "rev-vdW-DF2": -0.96, "RPBE": -0.79}, "free_atom's_unpaired_electrons": {"r²SCAN+rVV10": 3.0, "PBEsol": 3.0, "rev-vdW-DF2": 3.0, "RPBE": 3.0}, "bulk_metal_cohesive_energy_eV": {"r²SCAN+rVV10": 5.79, "PBEsol": 6.68, "rev-vdW-DF2": 6.11, "RPBE": 4.99}, "in_r²SCAN+rVV10": {"surface_cell_ang": [[2.821, 0.0], [1.41, 2.443]], "bulk_metal": "fcc, with a = 3.788 Å", "principal_strains_of_the_layers_percent": {"against its own fcc (111)": [5.3, 5.3]}, "clean_slab": {"work_function_eV": 4.18}, "with 1 layer": {"neighbours_beneath_from_the_first_layer_up": ["3 Al at 2.44 Å, and straight above Al at a depth of 6.41 Å"], "top_layer's_other_places_over_this_one_eV": {"3 Al at 2.44 Å, and straight above Al at a depth of 4.12 Å": 0.06}, "Hirshfeld_moments_from_the_first_layer_up_muB": [0.0], "top_layer's_d_band_centre_within_-10_to_8_eV_of_the_Fermi_level_eV": -1.78, "work_function_eV": 4.63, "atoms_ang": ["Al 1.410 0.814 2.000", "Al 2.821 1.629 4.303", "Al 0.000 0.000 6.598", "Al 1.410 0.814 8.907", "Al 2.821 1.628 11.207", "Al 0.000 -0.002 13.512", "Al 1.410 0.812 15.807", "Al 2.821 1.626 18.102", "Rh 4.232 2.440 19.921"]}, "with 2 layers": {"neighbours_beneath_from_the_first_layer_up": ["3 Al at 2.50 Å, and straight above Al at a depth of 6.49 Å", "3 Rh at 2.68 Å, and straight above Al at a depth of 4.03 Å"], "top_layer's_other_places_over_this_one_eV": {"3 Rh at 2.69 Å, and straight above Al at a depth of 6.35 Å": 0.05}, "Hirshfeld_moments_from_the_first_layer_up_muB": [0.49, 1.19], "top_layer's_d_band_centre_within_-10_to_8_eV_of_the_Fermi_level_eV": -1.63, "work_function_eV": 5.02, "atoms_ang": ["Al 1.410 0.814 2.000", "Al 2.821 1.629 4.303", "Al 0.000 -0.001 6.603", "Al 1.410 0.813 8.916", "Al 2.821 1.627 11.220", "Al 0.000 -0.003 13.531", "Al 1.410 0.811 15.821", "Al 2.821 1.624 18.121", "Rh 4.232 2.439 20.020", "Rh 7.052 4.067 22.147"]}, "with 3 layers": {"neighbours_beneath_from_the_first_layer_up": ["1 Al at 2.49 Å and 2 Al at 2.50 Å, and straight above Al at a depth of 6.48 Å", "3 Rh at 2.73 Å, and straight above Al at a depth of 4.09 Å", "3 Rh at 2.63 Å, and straight above Rh at a depth of 4.26 Å"], "top_layer's_other_places_over_this_one_eV": {"3 Rh at 2.62 Å, and straight above Al at a depth of 8.42 Å": 0.06}, "Hirshfeld_moments_from_the_first_layer_up_muB": [0.3, 1.27, 1.38], "top_layer's_d_band_centre_within_-10_to_8_eV_of_the_Fermi_level_eV": -1.78, "work_function_eV": 4.92, "atoms_ang": ["Al 1.410 0.814 2.000", "Al 2.821 1.629 4.303", "Al 0.000 0.005 6.600", "Al 1.410 0.824 8.908", "Al 2.821 1.644 11.211", "Al 0.000 0.019 13.518", "Al 1.410 0.838 15.810", "Al 2.821 1.659 18.107", "Rh 4.232 2.477 20.000", "Rh 7.052 4.106 22.195", "Rh 8.463 4.921 24.259"]}, "with the buried layer": {"top_atoms_ang": ["Al 0.000 0.000 13.486", "Al 1.410 0.814 15.791", "Rh 2.821 1.629 17.725", "Al 5.642 3.257 19.685"]}}, "run_times": ["r²SCAN+rVV10 relaxation of a bulk metal in the DFT code, 2 runs (1 atoms): 7 to 9 s each on 8 vCPUs (AMD EPYC).", "r²SCAN+rVV10 relaxation of a clean slab (8 atoms): 24 s on 16 vCPUs (AMD EPYC).", "r²SCAN+rVV10 relaxation of whole layers, with the search for lower states, in the DFT code, 8 runs (9 to 11 atoms): 55 to 419 s each on 8 vCPUs (AMD EPYC).", "r²SCAN+rVV10 relaxation of whole layers from a shifted start, with no symmetry, in the DFT code, 4 runs (9 to 11 atoms): 28 to 243 s each on 8 vCPUs (AMD EPYC).", "PBEsol relaxation of a bulk metal in the DFT code, 2 runs (1 atoms): 5 to 8 s each on 8 vCPUs (AMD EPYC).", "PBEsol relaxation of a clean slab (8 atoms): 3 s on 16 vCPUs (AMD EPYC).", "PBEsol relaxation of whole layers, with the search for lower states, in the DFT code, 4 runs (9 to 11 atoms): 40 to 138 s each on 8 vCPUs (AMD EPYC).", "PBEsol relaxation of whole layers from a shifted start, with no symmetry, in the DFT code, 4 runs (9 to 11 atoms): 15 to 71 s each on 8 vCPUs (AMD EPYC).", "rev-vdW-DF2 relaxation of a bulk metal in the DFT code, 2 runs (1 atoms): 6 to 8 s each on 8 vCPUs (AMD EPYC).", "rev-vdW-DF2 relaxation of a clean slab (8 atoms): 5 s on 16 vCPUs (AMD EPYC).", "rev-vdW-DF2 relaxation of whole layers, with the search for lower states, in the DFT code, 4 runs (9 to 11 atoms): 39 to 103 s each on 8 vCPUs (AMD EPYC).", "rev-vdW-DF2 relaxation of whole layers from a shifted start, with no symmetry, in the DFT code, 4 runs (9 to 11 atoms): 21 to 124 s each on 8 vCPUs (AMD EPYC).", "RPBE relaxation of a bulk metal in the DFT code, 2 runs (1 atoms): 6 to 8 s each on 8 vCPUs (AMD EPYC).", "RPBE relaxation of a clean slab (8 atoms): 4 s on 16 vCPUs (AMD EPYC).", "RPBE relaxation of whole layers, with the search for lower states, in the DFT code, 4 runs (9 to 11 atoms): 31 to 115 s each on 8 vCPUs (AMD EPYC).", "RPBE relaxation of whole layers from a shifted start, with no symmetry, in the DFT code, 4 runs (9 to 11 atoms): 17 to 48 s each on 8 vCPUs (AMD EPYC).", "r²SCAN+rVV10 single point of a clean slab, with the search for lower states, in the DFT code (8 atoms): 26 s on 16 vCPUs (AMD EPYC).", "r²SCAN+rVV10 states of a free atom in the DFT code (1 atoms): 35 s on 8 vCPUs (AMD EPYC).", "PBEsol single point of a clean slab, with the search for lower states, in the DFT code (8 atoms): 18 s on 16 vCPUs (AMD EPYC).", "PBEsol states of a free atom in the DFT code (1 atoms): 15 s on 8 vCPUs (AMD EPYC).", "rev-vdW-DF2 single point of a clean slab, with the search for lower states, in the DFT code (8 atoms): 20 s on 16 vCPUs (AMD EPYC).", "rev-vdW-DF2 states of a free atom in the DFT code (1 atoms): 26 s on 8 vCPUs (AMD EPYC).", "RPBE single point of a clean slab, with the search for lower states, in the DFT code (8 atoms): 19 s on 16 vCPUs (AMD EPYC).", "RPBE states of a free atom in the DFT code (1 atoms): 13 s on 8 vCPUs (AMD EPYC)."]}